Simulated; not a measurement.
{"material": "amorphous Si₅₁La₃₉Ti₁₀ oxide", "family": "silicate, aluminate and oxynitride glasses", "design": {"Al": 0, "Mg": 0, "Sr": 0, "La": 39, "Y": 0, "Sc": 0, "Ta": 0, "Ti": 10, "nitrogen": 0}, "nominal_atomic_percent": {"Si": 18.18, "La": 13.9, "Ti": 3.56, "O": 64.35}, "method": "One small cell of this glass, which a learned potential quenched from the melt. r²SCAN in the DFT code relaxed the atoms without spin, in a cell whose volume the potential had set, and HSE06 was run on the result. A gap lies between a cell's highest filled and lowest empty levels at Γ, so tail and defect states count. The formation energy is from the elements' crystals and O₂ and N₂ molecules, with no correction. The quench is many orders of magnitude faster than any real melt's, and the glass has no hydrogen or pores, so a deposited film may be denser or lighter. This composition may crystallise or unmix when it is really melted.", "check_against_measurements": "None of these values has been checked against measurements.", "atoms_in_the_cell": {"La": 10, "O": 51, "Si": 15, "Ti": 3}, "shows_crystalline_order": false, "formation_energy_ev_per_atom": -3.261, "r2scan_gap_ev": 3.6, "hse06_gap_ev": 4.941, "relaxation": {"converged": true, "steps": 10, "energy_change_ev": -0.154, "largest_force_left_ev_per_angstrom": 0.044}, "structure_from_the_learned_potential": {"cubic_cell_side_angstrom": 10.463, "positions_angstrom": {"La": [[0.8, 9.607, 0.413], [6.867, 9.126, 10.292], [2.24, 2.698, 1.853], [8.911, 2.363, 10.052], [10.098, 6.078, 10.053], [1.99, 8.061, 7.39], [6.435, 2.299, 3.739], [8.892, 5.306, 4.845], [6.105, 8.821, 4.558], [0.051, 1.734, 5.56]], "O": [[5.667, 4.993, 6.481], [2.744, 9.364, 9.454], [1.356, 4.758, 1.085], [7.027, 2.728, 1.373], [5.227, 0.313, 3.171], [0.057, 8.648, 8.884], [4.342, 6.826, 4.741], [2.65, 0.367, 2.021], [0.528, 0.989, 8.994], [0.081, 1.445, 1.53], [4.13, 3.261, 3.26], [1.822, 3.172, 8.012], [5.033, 0.214, 8.679], [8.917, 7.769, 0.73], [3.677, 5.767, 0.479], [9.486, 7.553, 3.423], [4.213, 2.123, 5.565], [8.68, 4.577, 0.715], [9.984, 3.963, 8.815], [8.401, 9.527, 4.944], [6.133, 5.314, 1.149], [1.85, 7.964, 4.883], [9.627, 7.293, 6.287], [5.587, 7.407, 10.035], [0.114, 9.863, 6.501], [7.95, 3.153, 5.611], [7.02, 8.377, 2.399], [4.423, 9.594, 6.017], [7.535, 4.533, 3.194], [0.305, 10.37, 3.851], [4.658, 10.088, 0.711], [8.91, 1.696, 3.631], [7.97, 8.678, 7.866], [8.829, 1.4, 7.447], [1.838, 2.665, 4.259], [2.632, 0.822, 7.315], [7.778, 5.936, 7.888], [2.577, 6.332, 2.859], [6.4, 1.177, 6.39], [9.097, 9.861, 2.017], [5.5, 4.974, 9.126], [3.829, 8.634, 3.008], [1.461, 7.327, 0.661], [3.27, 4.595, 5.495], [0.084, 4.115, 6.197], [8.696, 0.033, 9.742], [1.079, 5.846, 8.082], [2.98, 1.474, 9.858], [3.701, 6.644, 7.242], [7.085, 3.302, 8.05], [7.203, 7.048, 5.664]], "Si": [[2.297, 6.084, 1.275], [3.849, 0.013, 9.764], [7.34, 4.327, 1.586], [3.337, 3.176, 4.699], [3.035, 7.475, 3.909], [0.666, 4.328, 7.706], [6.494, 4.844, 7.883], [9.786, 0.677, 2.773], [8.114, 7.33, 6.966], [7.538, 2.219, 6.865], [1.944, 1.631, 8.529], [4.053, 10.112, 2.29], [5.207, 5.915, 10.432], [8.614, 8.273, 2.244], [4.258, 5.767, 6.049]], "Ti": [[9.994, 8.861, 4.946], [9.484, 9.952, 8.128], [4.522, 0.671, 6.793]]}}, "structure_relaxed_by_dft": {"cubic_cell_side_angstrom": 10.463, "positions_angstrom": {"La": [[0.799, 9.623, 0.434], [6.841, 9.11, 10.336], [2.267, 2.684, 1.82], [8.944, 2.374, 10.028], [10.101, 6.091, 10.043], [2.048, 8.104, 7.392], [6.438, 2.331, 3.748], [8.925, 5.296, 4.818], [6.069, 8.773, 4.536], [0.107, 1.722, 5.609]], "O": [[5.648, 4.958, 6.468], [2.745, 9.412, 9.502], [1.355, 4.766, 1.067], [7.024, 2.719, 1.377], [5.229, 0.302, 3.18], [0.059, 8.628, 8.873], [4.371, 6.796, 4.71], [2.625, 0.321, 2.018], [0.586, 1.049, 9.073], [0.067, 1.438, 1.563], [4.122, 3.268, 3.226], [1.844, 3.186, 7.988], [5.05, 0.208, 8.69], [8.919, 7.807, 0.738], [3.669, 5.773, 0.451], [9.478, 7.581, 3.428], [4.185, 2.106, 5.527], [8.652, 4.577, 0.654], [10.022, 3.98, 8.83], [8.384, 9.515, 4.962], [6.122, 5.305, 1.144], [1.892, 7.93, 4.903], [9.58, 7.264, 6.283], [5.6, 7.383, 10.005], [0.103, 9.858, 6.522], [7.931, 3.196, 5.607], [6.998, 8.337, 2.394], [4.413, 9.634, 6.037], [7.56, 4.537, 3.157], [0.284, 10.353, 3.868], [4.676, 10.114, 0.727], [8.933, 1.712, 3.699], [7.941, 8.625, 7.887], [8.831, 1.411, 7.414], [1.832, 2.684, 4.233], [2.67, 0.822, 7.37], [7.749, 5.914, 7.879], [2.569, 6.319, 2.84], [6.401, 1.198, 6.389], [9.01, 9.907, 2.058], [5.48, 4.949, 9.118], [3.83, 8.622, 3.006], [1.452, 7.339, 0.669], [3.262, 4.583, 5.47], [0.103, 4.123, 6.207], [8.707, 0.008, 9.71], [1.09, 5.873, 8.075], [3.046, 1.539, 9.884], [3.727, 6.636, 7.219], [7.089, 3.297, 8.055], [7.15, 7.045, 5.668]], "Si": [[2.292, 6.087, 1.253], [3.872, 0.052, 9.78], [7.336, 4.316, 1.555], [3.335, 3.168, 4.661], [3.046, 7.443, 3.901], [0.69, 4.355, 7.708], [6.47, 4.825, 7.87], [9.768, 0.686, 2.808], [8.075, 7.289, 6.957], [7.548, 2.24, 6.854], [1.991, 1.67, 8.565], [4.05, 10.11, 2.301], [5.203, 5.9, 10.417], [8.598, 8.287, 2.253], [4.253, 5.745, 6.029]], "Ti": [[9.965, 8.873, 4.963], [9.435, 9.862, 8.135], [4.539, 0.702, 6.789]]}}, "run_times": ["a learned potential's quench at 7 K/ps in LAMMPS, 4 melts to a run, 4 runs (401 to 404 atoms): 3,723 to 3,997 s each on 4 vCPUs (AMD EPYC).", "a learned potential's quench of 6 small cells in LAMMPS (84 atoms): 286 s on 4 vCPUs (AMD EPYC).", "r²SCAN relaxation, 6 runs (79 to 84 atoms): 64 to 125 s each on 16 vCPUs (AMD EPYC).", "r²SCAN single point, 6 runs (79 to 84 atoms): 11 to 18 s each on 16 vCPUs (AMD EPYC, Intel Xeon).", "HSE06 single point, 6 runs (79 to 84 atoms): 21 to 38 s each on 16 vCPUs (AMD EPYC, Intel Xeon)."]}